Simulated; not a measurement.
{"subject": "Diffusion of Ar along the Σ5 (210)[001] symmetric tilt boundary of Rh (fcc)", "series": ["Solutes and the host's own atoms diffusing along the Σ5 (210)[001] symmetric tilt boundary of Rh (fcc), in which the moving element changes", "Diffusion of Ar along grain boundaries of Rh (fcc), in which the boundary changes", "Diffusion of Ar along the Σ5 (210)[001] symmetric tilt boundary of metals, in which the host changes"], "method": "Plane-wave PAW r²SCAN, at a cutoff of 450 eV, with no spin–orbit coupling, zero-point energy, tunnelling or entropy. The periodic cell has 150 sites and one defect, 8.5 Å from its images. Its size is fixed, as are the atoms at its second boundary, 13.1 Å away. The perfect crystal's cell has 108 sites, and meshes that are about as dense. A learned potential proposed the defect's forms and the hops between them, some of several atoms at once, within about 4.5 Å of the boundary. An optimiser of ours then relaxed on r²SCAN's forces the forms that might be lowest, and the forms and saddles of the lowest routes, aiming at 0.03 eV/Å, on 5 k-points and with a Gaussian smearing of 0.25 eV. Those runs had no spin. It passed by those of the host's hops that the potential, corrected by the case's DFT results, put about 0.3 eV or more under their route's top. Hops in which atoms pass from site to site in a ring round the cell were left out. Each relaxed hop was traced from end to end, in steps that move no atom by more than about 1 Å, so a short one may have no points but its ends and its top. No frequencies were calculated. Each energy is a single point on 25 k-points, with a search for lower electronic states, extrapolated from a smearing of 0.15 eV. There the program solves a few k-points and interpolates to the rest, and the search's trials take a coarser mesh. The other methods are such single points on r²SCAN's deciding structures, on 25 k-points, scaled to their own volume of Rh: PBEsol (360 eV, lengths × 0.9943) and RPBE (360 eV, lengths × 1.0142). Lengths, charges and moments are r²SCAN's. A route is a chain of hops that carries Ar on without end, at least partly along the named direction, and its migration barrier is its highest point over that defect's lowest form. A guest and its vacancy or extra atom travel together, within about half the cell's width, so routes on which they part are left out. Each activation energy counts from the lowest state in its own cell, so where the boundary binds the mover it can have a higher one than the crystal and still carry more. An activation energy adds the cost of forming that defect from the lowest state of Ar in the same cell, with the host's atoms taken from or given to the perfect crystal.", "known_errors": "In random cases without a gap, a second search, twice as hard and on another potential, changed the easiest direction's value by 0.03 eV on average (2% of the mean value), and by over 0.1 eV in 4 of 32, and the other direction's by 0.02 eV on average (1% of the mean value), and by over 0.1 eV in 3 of 32. In tests, mostly of metals' grain boundaries, a new search in a cell of about twice the area changed the easiest direction's value by 0.15 eV on average (8% of the mean value), and by over 0.1 eV in 7 of 12, and the other direction's by 0.13 eV on average (6% of the mean value), and by over 0.1 eV in 3 of 11. One ordered boundary or interface at 0 K isn't a real one, which is more disordered and has many routes.", "lab_check": "This sort missed its lab check, of activation energies in metals. Differences between guests in one metal were off by 0.41 eV, or 148% of their measured size. Differences between metals' self-diffusion were off by 0.50 eV, or 54% of their measured size. Most guests' measurements are of the triple product, which includes segregation, and were compared with the route's top over the guest in the perfect crystal. The median of three of our higher-energy boundaries stood for a polycrystal. Each was taken in its easiest direction, though a real polycrystal needs the harder ones too.", "clean_boundary": {"method": "r²SCAN", "crystal": "fcc", "sigma": 5, "disorientation_deg": 36.87, "energy_J_m2": 1.457, "excess_volume_A": 0.38, "work_of_separation_J_m2": 4.15, "roomiest_hole_radius_A": 2.2, "roomiest_hole_radius_in_the_bulk_A": 1.9, "repeat_in_coincidence_cells": 1, "found_by": "A search of 1,798 trials on interatomic potentials, ranked by the learned PET-MAD, varied the grains' slide, the boundary's number of atoms and its repeat, at the crystal's composition. r²SCAN relaxed the lowest candidates, and this is the lowest of those that ended soundly, or the simplest that ties with it."}, "doubts": ["Some of these results are doubtful; see the notes after them."], "in_the_perfect_crystal": [{"defect": "Ar on a site", "searched": {"PET-MAD": {"starts": 5, "forms": 1}, "r²SCAN": {"forms": 1}}, "forms": [{"form": "A", "Ar": {"neighbours_A": {"Rh": [2.77, 2.77, 2.77, 2.77, 2.77, 2.77, 2.77, 2.77, 2.77, 2.77, 2.77, 2.77]}, "next_atom_beyond_those_A": 3.78, "Voronoi_volume_A3": 15.0, "from_the_nearest_Rh_site_A": 0.0, "Bader_charge_e": -0.1}, "over_the_lowest_form_eV": {"r²SCAN": 0.0}}], "lowest_form_over_the_lowest_state_of_Ar_here_eV": {"r²SCAN": 0.0, "PBEsol": 0.0, "RPBE": 0.0}}, {"defect": "Ar in place of Rh, with one Rh vacancy", "searched": {"PET-MAD": {"starts": 20, "forms": 4, "paths": 8}, "r²SCAN": {"forms": 2, "paths": 1}}, "forms": [{"form": "A", "Ar": {"neighbours_A": {"Rh": [2.46, 2.46, 2.46, 2.47]}, "next_atom_beyond_those_A": 3.05, "Voronoi_volume_A3": 17.9, "from_the_nearest_Rh_site_A": 1.34, "Bader_charge_e": -0.07}, "emptiest_Rh_site_before_it_was_emptied": {"neighbours_A": {"Rh": [2.69, 2.69, 2.69, 2.69, 2.69, 2.69, 2.69, 2.69, 2.69, 2.69, 2.69, 2.69]}, "next_atom_beyond_those_A": 3.8, "Voronoi_volume_A3": 13.7}, "nearest_atom_to_that_site_now_A": 1.35, "Ar_to_that_A": 1.35, "over_the_lowest_form_eV": {"r²SCAN": 0.0}}, {"form": "B", "Ar": {"neighbours_A": {"Rh": [2.75, 2.75, 2.75, 2.75, 2.75, 2.77, 2.77, 2.79, 2.79, 2.8, 2.82, 2.82]}, "next_atom_beyond_those_A": 3.73, "Voronoi_volume_A3": 15.1, "from_the_nearest_Rh_site_A": 0.07, "Bader_charge_e": -0.1}, "emptiest_Rh_site_before_it_was_emptied": {"neighbours_A": {"Rh": [2.69, 2.69, 2.69, 2.69, 2.69, 2.69, 2.69, 2.69, 2.69, 2.69, 2.69, 2.69]}, "next_atom_beyond_those_A": 3.8, "Voronoi_volume_A3": 13.7}, "nearest_atom_to_that_site_now_A": 2.56, "Ar_to_that_A": 4.59, "over_the_lowest_form_eV": {"r²SCAN": 1.34}}], "lowest_form_over_the_lowest_state_of_Ar_here_eV": {"r²SCAN": 0.36, "PBEsol": 0.62, "RPBE": 0.38}, "main_hops": [{"hop": 1, "between_forms": ["A", "B"], "atoms_that_move_A": [["Rh", 2.53], ["Ar", 1.28]], "Ar_at_the_top": {"neighbours_A": {"Rh": [2.53, 2.54, 2.6, 2.66, 2.81, 2.86, 2.97, 2.98, 2.99, 3.04, 3.07]}, "next_atom_beyond_those_A": 3.2, "Voronoi_volume_A3": 16.0, "Bader_charge_e": -0.09}, "top_over_its_two_ends_eV": {"r²SCAN": [2.35, 1.02]}, "top_over_the_lowest_form_eV": {"r²SCAN": 2.35}}], "lowest_route_in_any_direction": {"hops_in_a_repeat": 4, "repeat_A": 2.69, "highest_hop": 1, "migration_barrier_eV": {"r²SCAN": 2.35, "PBEsol": 2.48, "RPBE": 2.16}}}, {"defect": "Ar as an interstitial, or on a site beside an interstitial Rh atom", "not_calculated": "The learned potential put this defect's forms, and any routes that it found, over 1 eV above another's."}], "at_the_boundary": [{"defect": "Ar on a site", "searched": {"PET-MAD": {"starts": 27, "forms": 11}, "r²SCAN": {"forms": 1}}, "forms": [{"form": "A", "Ar": {"height_A": 0.05, "neighbours_A": {"Rh": [2.82, 2.86, 2.87, 2.87, 2.88, 2.88, 2.93, 2.93, 2.95, 2.95, 2.97, 2.98]}, "next_atom_beyond_those_A": 3.79, "Voronoi_volume_A3": 18.0, "from_the_nearest_Rh_site_A": 0.09, "Bader_charge_e": -0.09}, "over_the_lowest_form_eV": {"r²SCAN": 0.0}}], "lowest_form_over_the_lowest_state_of_Ar_here_eV": {"r²SCAN": 0.41, "PBEsol": 0.31, "RPBE": 0.49}}, {"defect": "Ar in place of Rh, with one Rh vacancy", "searched": {"PET-MAD": {"starts": 252, "forms": 187, "paths": 317}, "r²SCAN": {"forms": 13, "paths": 11, "further_tops_looked_at": 6}}, "forms": [{"form": "A", "Ar": {"height_A": 0.04, "neighbours_A": {"Rh": [2.79, 2.86, 2.86, 3.1, 3.1, 3.12, 3.12, 3.28, 3.31, 3.42, 3.43, 3.43, 3.43]}, "next_atom_beyond_those_A": 3.6, "Voronoi_volume_A3": 21.4, "from_the_nearest_Rh_site_A": 1.2, "Bader_charge_e": -0.08}, "emptiest_Rh_site_before_it_was_emptied": {"height_A": 1.15, "neighbours_A": {"Rh": [2.37, 2.58, 2.58, 2.6, 2.6, 2.65, 2.65, 2.78, 2.78, 2.85]}, "next_atom_beyond_those_A": 3.63, "Voronoi_volume_A3": 14.3}, "nearest_atom_to_that_site_now_A": 1.21, "Ar_to_that_A": 1.21, "over_the_lowest_form_eV": {"r²SCAN": 0.0}}, {"form": "B", "Ar": {"height_A": 1.12, "neighbours_A": {"Rh": [2.59, 2.66, 2.81, 2.81, 2.85, 3.11, 3.16, 3.17, 3.18, 3.24]}, "next_atom_beyond_those_A": 3.33, "Voronoi_volume_A3": 19.5, "from_the_nearest_Rh_site_A": 1.08, "Bader_charge_e": -0.07}, "emptiest_Rh_site_before_it_was_emptied": {"height_A": 1.15, "neighbours_A": {"Rh": [2.37, 2.58, 2.58, 2.6, 2.6, 2.65, 2.65, 2.78, 2.78, 2.85]}, "next_atom_beyond_those_A": 3.63, "Voronoi_volume_A3": 14.3}, "nearest_atom_to_that_site_now_A": 1.72, "Ar_to_that_A": 1.72, "over_the_lowest_form_eV": {"r²SCAN": 0.77}}, {"form": "C", "Ar": {"height_A": 0.44, "neighbours_A": {"Rh": [2.36, 2.58, 2.58]}, "next_atom_beyond_those_A": 2.95, "Voronoi_volume_A3": 19.7, "from_the_nearest_Rh_site_A": 1.15, "Bader_charge_e": -0.06}, "emptiest_Rh_site_before_it_was_emptied": {"height_A": 1.22, "neighbours_A": {"Rh": [2.37, 2.59, 2.59, 2.6, 2.61, 2.64, 2.64, 2.79, 2.83, 2.83]}, "next_atom_beyond_those_A": 3.64, "Voronoi_volume_A3": 14.4}, "nearest_atom_to_that_site_now_A": 1.65, "Ar_to_that_A": 1.65, "host_atoms_well_off_their_sites": 1, "over_the_lowest_form_eV": {"r²SCAN": 1.85}}, {"form": "D", "Ar": {"height_A": 0.78, "neighbours_A": {"Rh": [2.56, 2.97, 3.02, 3.02, 3.05, 3.19, 3.2, 3.33, 3.41]}, "next_atom_beyond_those_A": 3.45, "Voronoi_volume_A3": 23.0, "from_the_nearest_Rh_site_A": 1.55, "Bader_charge_e": -0.06}, "emptiest_Rh_site_before_it_was_emptied": {"height_A": 1.22, "neighbours_A": {"Rh": [2.37, 2.59, 2.59, 2.6, 2.61, 2.64, 2.64, 2.79, 2.83, 2.83]}, "next_atom_beyond_those_A": 3.64, "Voronoi_volume_A3": 14.4}, "nearest_atom_to_that_site_now_A": 1.63, "Ar_to_that_A": 1.63, "host_atoms_well_off_their_sites": 1, "over_the_lowest_form_eV": {"r²SCAN": 1.85}}, {"form": "E", "Ar": {"height_A": 0.95, "neighbours_A": {"Rh": [2.3, 2.61, 2.7, 2.83, 2.87, 2.89, 2.93, 2.96, 3.01, 3.18]}, "next_atom_beyond_those_A": 3.54, "Voronoi_volume_A3": 17.0, "from_the_nearest_Rh_site_A": 0.42, "Bader_charge_e": -0.09}, "emptiest_Rh_site_before_it_was_emptied": {"height_A": 1.79, "neighbours_A": {"Rh": [2.6, 2.65, 2.65, 2.71, 2.71, 2.71, 2.73, 2.74, 2.74, 2.77, 2.77]}, "next_atom_beyond_those_A": 3.66, "Voronoi_volume_A3": 15.0}, "nearest_atom_to_that_site_now_A": 2.28, "Ar_to_that_A": 3.86, "over_the_lowest_form_eV": {"r²SCAN": 2.64}}], "lowest_form_over_the_lowest_state_of_Ar_here_eV": {"r²SCAN": 0.0, "PBEsol": 0.0, "RPBE": 0.0}, "main_hops": [{"hop": 1, "between_forms": ["C", "D"], "atoms_that_move_A": [["Rh", 2.37], ["Ar", 0.89]], "Ar_at_the_top": {"height_A": 0.65, "neighbours_A": {"Rh": [2.37, 2.66, 2.7]}, "next_atom_beyond_those_A": 3.05, "Voronoi_volume_A3": 20.9, "Bader_charge_e": -0.06}, "top_over_its_two_ends_eV": {"r²SCAN": [0.3, 0.3]}, "top_over_the_lowest_form_eV": {"r²SCAN": 2.15}}, {"hop": 2, "between_forms": ["one that isn't listed", "one that isn't listed"], "atoms_that_move_A": [["Rh", 2.91], ["Ar", 1.14]], "Ar_at_the_top": {"height_A": 0.05, "neighbours_A": {"Rh": [2.45, 2.79, 2.83, 2.84, 2.89, 2.9, 2.94, 2.97, 3.03, 3.03, 3.05]}, "next_atom_beyond_those_A": 3.8, "Voronoi_volume_A3": 18.0, "Bader_charge_e": -0.09}, "top_over_the_lowest_form_eV": {"r²SCAN": 2.6}}, {"hop": 3, "between_forms": ["B", "E"], "atoms_that_move_A": [["Ar", 2.8], ["Rh", 2.38]], "Ar_at_the_top": {"height_A": 1.01, "neighbours_A": {"Rh": [2.3, 2.63, 2.78, 2.78, 2.8, 2.84, 2.92, 2.98, 3.04, 3.14]}, "next_atom_beyond_those_A": 3.59, "Voronoi_volume_A3": 17.1, "Bader_charge_e": -0.09}, "top_over_its_two_ends_eV": {"r²SCAN": [1.9, 0.03]}, "top_over_the_lowest_form_eV": {"r²SCAN": 2.67}}, {"hop": 4, "between_forms": ["A", "E"], "atoms_that_move_A": [["Rh", 2.34], ["Ar", 0.97]], "Ar_at_the_top": {"height_A": 0.85, "neighbours_A": {"Rh": [2.31, 2.65, 2.69, 2.72, 2.86, 2.98, 3.01, 3.08, 3.09]}, "next_atom_beyond_those_A": 3.16, "Voronoi_volume_A3": 17.2, "Bader_charge_e": -0.08}, "top_over_its_two_ends_eV": {"r²SCAN": [2.67, 0.03]}, "top_over_the_lowest_form_eV": {"r²SCAN": 2.67}}], "lowest_route_along_[001]": {"hops_in_a_repeat": 8, "repeat_A": {"[001]": 3.8, "[1-20]": 0.0}, "highest_hop": 1, "migration_barrier_eV": {"r²SCAN": 2.15, "PBEsol": 2.32, "RPBE": 2.03}}, "lowest_route_along_[1-20]": {"hops_in_a_repeat": 9, "repeat_A": {"[001]": 1.9, "[1-20]": 4.25}, "highest_hop": 4, "migration_barrier_eV": {"r²SCAN": 2.67, "PBEsol": 2.68, "RPBE": 2.59}}}, {"defect": "Ar as an interstitial, or on a site beside an interstitial Rh atom", "searched": {"PET-MAD": {"starts": 156, "forms": 29, "paths": 212}, "r²SCAN": {"forms": 6, "paths": 6, "further_tops_looked_at": 2}}, "forms": [{"form": "A", "Ar": {"height_A": 0.05, "neighbours_A": {"Rh": [2.7, 2.73, 2.83, 2.86, 2.89, 2.91, 2.96, 2.96, 2.96, 3.09, 3.14, 3.14, 3.16]}, "next_atom_beyond_those_A": 3.62, "Voronoi_volume_A3": 18.0, "from_the_nearest_Rh_site_A": 0.23, "Bader_charge_e": -0.08}, "Rh_atom_farthest_off_a_site": {"height_A": 0.07, "neighbours_A": {"Rh": [2.37, 2.38, 2.5, 2.51, 2.52, 2.53, 2.58, 2.71], "Ar": [2.83]}, "next_atom_beyond_those_A": 3.13, "Voronoi_volume_A3": 12.9, "from_the_nearest_Rh_site_A": 2.07}, "Ar_to_that_A": 2.83, "host_atoms_well_off_their_sites": 1, "over_the_lowest_form_eV": {"r²SCAN": 0.0}}, {"form": "B", "Ar": {"height_A": 0.05, "neighbours_A": {"Rh": [2.58, 2.63, 2.8, 2.83, 2.83, 2.84, 2.84, 3.1, 3.11, 3.19, 3.19, 3.23, 3.23]}, "next_atom_beyond_those_A": 3.81, "Voronoi_volume_A3": 17.6, "from_the_nearest_Rh_site_A": 0.44, "Bader_charge_e": -0.08}, "Rh_atom_farthest_off_a_site": {"height_A": 0.06, "neighbours_A": {"Rh": [2.4, 2.41, 2.49, 2.49, 2.5, 2.5, 2.73, 2.73], "Ar": [2.8]}, "next_atom_beyond_those_A": 3.14, "Voronoi_volume_A3": 13.1, "from_the_nearest_Rh_site_A": 2.11}, "Ar_to_that_A": 2.8, "host_atoms_well_off_their_sites": 1, "over_the_lowest_form_eV": {"r²SCAN": 0.1}}, {"form": "C", "Ar": {"height_A": 0.97, "neighbours_A": {"Rh": [2.41, 2.45, 2.48, 2.7, 2.73, 2.91, 2.98, 2.99]}, "next_atom_beyond_those_A": 3.15, "Voronoi_volume_A3": 16.2, "from_the_nearest_Rh_site_A": 0.78, "Bader_charge_e": -0.1}, "Rh_atom_farthest_off_a_site": {"height_A": 0.22, "neighbours_A": {"Rh": [2.33, 2.46, 2.5, 2.5, 2.56, 2.57, 2.76, 2.82, 2.88], "Ar": [2.73]}, "next_atom_beyond_those_A": 3.4, "Voronoi_volume_A3": 13.2, "from_the_nearest_Rh_site_A": 1.99}, "Ar_to_that_A": 2.73, "host_atoms_well_off_their_sites": 1, "over_the_lowest_form_eV": {"r²SCAN": 0.52}}, {"form": "D", "Ar": {"height_A": 0.05, "neighbours_A": {"Rh": [2.29, 2.3]}, "next_atom_beyond_those_A": 2.64, "Voronoi_volume_A3": 13.8, "from_the_nearest_Rh_site_A": 1.93, "Bader_charge_e": -0.14}, "over_the_lowest_form_eV": {"r²SCAN": 1.04}}], "lowest_form_over_the_lowest_state_of_Ar_here_eV": {"r²SCAN": 1.48, "PBEsol": 1.43, "RPBE": 1.47}, "main_hops": [{"hop": 1, "between_forms": ["B", "D"], "atoms_that_move_A": [["Ar", 2.15], ["Rh", 2.11]], "Ar_at_the_top": {"height_A": 0.04, "neighbours_A": {"Rh": [2.33, 2.33, 2.42, 2.44, 2.46]}, "next_atom_beyond_those_A": 3.05, "Voronoi_volume_A3": 15.1, "Bader_charge_e": -0.11}, "top_over_its_two_ends_eV": {"r²SCAN": [1.13, 0.19]}, "top_over_the_lowest_form_eV": {"r²SCAN": 1.24}}, {"hop": 2, "between_forms": ["A", "C"], "atoms_that_move_A": [["Rh", 2.34], ["Ar", 2.14], ["Rh", 2.09]], "Ar_at_the_top": {"height_A": 0.56, "neighbours_A": {"Rh": [2.36, 2.54, 2.57]}, "next_atom_beyond_those_A": 2.84, "Voronoi_volume_A3": 19.0, "Bader_charge_e": -0.07}, "top_over_its_two_ends_eV": {"r²SCAN": [1.39, 0.87]}, "top_over_the_lowest_form_eV": {"r²SCAN": 1.39}}], "lowest_route_along_[001]": {"hops_in_a_repeat": 2, "repeat_A": {"[001]": 3.8, "[1-20]": 0.0}, "highest_hop": 1, "migration_barrier_eV": {"r²SCAN": 1.24, "PBEsol": 1.03, "RPBE": 1.26}}, "lowest_route_along_[1-20]": {"hops_in_a_repeat": 5, "repeat_A": {"[001]": 1.9, "[1-20]": 4.25}, "highest_hop": 2, "migration_barrier_eV": {"r²SCAN": 1.39, "PBEsol": 1.49, "RPBE": 1.26}}}], "result": {"in the perfect crystal": {"carried_in_r²SCAN_by": "Ar in place of Rh, with one Rh vacancy", "activation_energy_eV": {"r²SCAN": 2.72, "PBEsol": 3.1, "RPBE": 2.54}}, "along [001]": {"carried_in_r²SCAN_by": "Ar in place of Rh, with one Rh vacancy", "activation_energy_eV": {"r²SCAN": 2.15, "PBEsol": 2.32, "RPBE": 2.03}}, "along [1-20]": {"carried_in_r²SCAN_by": "Ar in place of Rh, with one Rh vacancy", "activation_energy_eV": {"r²SCAN": 2.67, "PBEsol": 2.68, "RPBE": 2.59}}, "segregation_energy_eV_negative_if_bound": {"r²SCAN": -2.33, "PBEsol": -2.09, "RPBE": -2.32}, "easiest_top_over_the_lowest_state_in_the_perfect_crystal_eV": {"r²SCAN": -0.18, "PBEsol": 0.23, "RPBE": -0.29}, "easiest_direction_less_the_perfect_crystal_eV": {"r²SCAN": -0.57, "PBEsol": -0.78, "RPBE": -0.51}, "agreement": "The methods agree on the sign. In r²SCAN, PBEsol and RPBE the activation energy is lower along the boundary. They span 0.27 eV, or 35% of the largest.", "with_the_segregation_energy_counted": {"about": "That difference plus the segregation energy is the change in the activation energy of the flux of Ar, while it's dilute and in equilibrium with the perfect crystal. A strongly bound one soon fills its sites, and then gains less.", "easiest_direction_less_the_perfect_crystal_eV": {"r²SCAN": -2.9, "PBEsol": -2.87, "RPBE": -2.83}, "agreement": "The methods agree on the sign. In r²SCAN, PBEsol and RPBE that flux has a lower activation energy along the boundary. They span 0.07 eV, or 2% of the largest."}, "log10_rates": {"about": "The common logarithm of (kT/h) exp(−E/kT), per second, with that activation energy as E. The prefactor is assumed, and entropies and correlation are left out, so it may be off by a few powers of ten.", "at_100_C": {"easiest direction": {"r²SCAN": -16.1, "PBEsol": -18.4, "RPBE": -14.5, "spread": 3.9}, "perfect crystal": {"r²SCAN": -23.8, "PBEsol": -29.0, "RPBE": -21.4, "spread": 7.6}}, "at_400_C": {"easiest direction": {"r²SCAN": -2.9, "PBEsol": -4.2, "RPBE": -2.1, "spread": 2.1}, "perfect crystal": {"r²SCAN": -7.2, "PBEsol": -10.1, "RPBE": -5.9, "spread": 4.2}}}}, "structures": {"of": "Ar in place of Rh, with one Rh vacancy, at the boundary, relaxed in r²SCAN", "cell_A": [[9.5016, -4.2492, 0.0], [0.0, 8.4984, 0.0], [0.0, 0.0, 26.248]], "boundary_at_z_A": 13.12, "symbols": "Rh Rh Rh Rh Rh Rh Rh Rh Rh Rh Rh Rh Rh Rh Rh Rh Rh Rh Rh Rh Rh Rh Rh Rh Rh Rh Rh Rh Rh Rh Rh Rh Rh Rh Rh Rh Rh Rh Rh Rh Rh Rh Rh Rh Rh Rh Rh Rh Rh Rh Rh Rh Rh Rh Rh Rh Rh Rh Rh Rh Rh Rh Rh Rh Rh Rh Rh Rh Rh Rh Rh Rh Rh Rh Rh Rh Rh Rh Rh Rh Rh Rh Rh Rh Rh Rh Rh Rh Rh Rh Rh Rh Rh Rh Rh Rh Rh Rh Rh Rh Rh Rh Rh Rh Rh Rh Rh Rh Rh Rh Rh Rh Rh Rh Rh Rh Rh Rh Rh Rh Rh Rh Rh Rh Rh Rh Rh Rh Rh Rh Rh Rh Rh Rh Rh Rh Rh Rh Rh Rh Rh Rh Rh Rh Rh Rh Rh Rh Ar", "lowest_form_A": [[0.95, 2.61, 1.15], [2.85, 0.88, 1.79], [2.85, 0.83, 24.38], [0.95, 2.54, 25.02], [0.95, 0.02, 26.21], [4.75, 2.61, 1.15], [6.65, 0.88, 1.79], [6.65, 0.83, 24.38], [4.75, 2.54, 25.02], [4.75, 0.02, 26.21], [2.85, 6.86, 1.15], [4.75, 5.13, 1.79], [4.75, 5.08, 24.38], [2.85, 6.79, 25.02], [2.85, 4.27, 26.21], [8.55, 2.61, 1.15], [10.45, 0.88, 1.79], [10.45, 0.83, 24.38], [8.55, 2.54, 25.02], [8.55, 0.02, 26.21], [6.65, 6.86, 1.15], [8.55, 5.13, 1.79], [8.55, 5.08, 24.38], [6.65, 6.79, 25.02], [6.65, 4.27, 26.21], [-0.95, 3.43, 2.7], [0.95, 1.71, 3.58], [2.85, 0.03, 4.38], [-0.95, 2.57, 5.26], [0.95, 0.88, 6.14], [0.95, 3.43, 6.94], [2.84, 1.73, 7.82], [0.95, 0.05, 8.7], [0.95, 2.58, 9.54], [2.82, 0.87, 10.4], [-1.0, 3.44, 11.21], [0.95, 4.66, 13.07], [0.95, -0.87, 14.93], [-1.0, 3.4, 14.96], [2.82, 0.83, 15.77], [0.95, 2.54, 16.62], [-0.94, 4.23, 17.5], [2.84, 1.69, 18.35], [0.95, 3.38, 19.23], [0.95, 0.82, 20.02], [-0.95, 2.52, 20.91], [0.95, 4.21, 21.77], [0.95, 1.65, 22.58], [-0.95, 3.38, 23.47], [2.85, 3.43, 2.7], [4.75, 1.71, 3.58], [6.65, 0.02, 4.38], [2.85, 2.57, 5.26], [4.74, 0.88, 6.13], [4.76, 3.44, 6.93], [6.66, 1.74, 7.79], [4.75, 0.03, 8.65], [4.76, 2.58, 9.46], [6.65, 0.88, 10.33], [2.9, 3.43, 11.21], [4.74, 1.69, 11.9], [4.76, 4.22, 13.09], [4.74, 1.65, 14.27], [2.9, 3.4, 14.96], [6.65, 0.84, 15.84], [4.76, 2.54, 16.7], [2.84, 4.23, 17.5], [6.65, 1.69, 18.38], [4.76, 3.39, 19.24], [4.74, 0.83, 20.04], [2.85, 2.52, 20.91], [4.75, 4.22, 21.78], [4.75, 1.66, 22.58], [2.85, 3.38, 23.47], [0.95, 7.68, 2.7], [2.85, 5.96, 3.58], [4.75, 4.27, 4.38], [0.95, 6.82, 5.25], [2.85, 5.12, 6.13], [2.84, 7.68, 6.92], [4.75, 5.99, 7.79], [2.84, 4.28, 8.67], [2.85, 6.86, 9.46], [4.76, 5.13, 10.33], [0.95, 7.66, 11.23], [2.89, 5.96, 11.88], [2.99, 8.36, 13.09], [2.89, 5.92, 14.28], [4.76, 5.09, 15.84], [2.84, 6.81, 16.7], [0.95, 8.5, 17.46], [4.75, 5.94, 18.38], [2.85, 7.63, 19.25], [2.85, 5.07, 20.03], [0.95, 6.77, 20.92], [2.85, 8.47, 21.79], [2.85, 5.9, 22.58], [0.95, 7.63, 23.47], [6.65, 3.43, 2.69], [8.55, 1.71, 3.58], [10.45, 0.02, 4.4], [6.65, 2.57, 5.25], [8.55, 0.87, 6.13], [8.56, 3.43, 6.92], [10.45, 1.74, 7.79], [8.56, 0.03, 8.67], [8.56, 2.61, 9.46], [10.45, 0.84, 10.37], [6.63, 3.42, 11.24], [8.52, 1.71, 11.88], [8.41, 4.11, 13.09], [8.51, 1.68, 14.28], [6.63, 3.39, 14.93], [10.45, 0.81, 15.79], [8.56, 2.56, 16.7], [6.66, 4.24, 17.51], [10.45, 1.69, 18.37], [8.56, 3.38, 19.25], [8.55, 0.82, 20.03], [6.65, 2.52, 20.92], [8.55, 4.22, 21.79], [8.55, 1.65, 22.58], [6.65, 3.38, 23.47], [4.75, 7.68, 2.69], [6.65, 5.96, 3.58], [8.55, 4.28, 4.38], [4.75, 6.82, 5.25], [6.66, 5.13, 6.12], [6.64, 7.68, 6.93], [8.56, 5.98, 7.82], [6.66, 4.28, 8.65], [6.65, 6.83, 9.46], [8.58, 5.12, 10.4], [4.77, 7.67, 11.24], [6.66, 5.94, 11.9], [6.65, 8.47, 13.09], [6.66, 5.9, 14.27], [4.78, 7.64, 14.93], [8.59, 5.08, 15.77], [6.65, 6.79, 16.7], [4.75, 8.49, 17.51], [8.56, 5.94, 18.35], [6.64, 7.64, 19.24], [6.66, 5.07, 20.04], [4.75, 6.77, 20.92], [6.65, 8.47, 21.78], [6.65, 5.9, 22.58], [4.75, 7.63, 23.47], [0.95, 1.87, 13.08]], "top_of_the_easiest_route_A": [[0.95, 2.61, 1.15], [2.85, 0.88, 1.79], [2.85, 0.83, 24.38], [0.95, 2.54, 25.02], [0.95, 0.02, 26.21], [4.75, 2.61, 1.15], [6.65, 0.88, 1.79], [6.65, 0.83, 24.38], [4.75, 2.54, 25.02], [4.75, 0.02, 26.21], [2.85, 6.86, 1.15], [4.75, 5.13, 1.79], [4.75, 5.08, 24.38], [2.85, 6.79, 25.02], [2.85, 4.27, 26.21], [8.55, 2.61, 1.15], [10.45, 0.88, 1.79], [10.45, 0.83, 24.38], [8.55, 2.54, 25.02], [8.55, 0.02, 26.21], [6.65, 6.86, 1.15], [8.55, 5.13, 1.79], [8.55, 5.08, 24.38], [6.65, 6.79, 25.02], [6.65, 4.27, 26.21], [-0.96, 3.45, 2.69], [0.93, 1.74, 3.57], [2.82, 0.06, 4.39], [-0.99, 2.63, 5.24], [0.9, 0.95, 6.12], [0.9, 3.51, 6.92], [2.79, 1.84, 7.8], [0.88, 0.14, 8.66], [0.87, 2.69, 9.45], [2.81, 0.99, 10.32], [-1.15, 3.53, 11.11], [1.18, 6.27, 12.67], [1.0, 1.4, 14.21], [-0.9, 3.25, 15.0], [2.92, 0.7, 15.82], [1.02, 2.43, 16.66], [-0.87, 4.14, 17.52], [2.9, 1.59, 18.38], [1.0, 3.3, 19.24], [1.0, 0.76, 20.06], [-0.91, 2.46, 20.93], [0.98, 4.18, 21.79], [0.97, 1.62, 22.59], [-0.94, 3.36, 23.47], [2.84, 3.45, 2.69], [4.72, 1.74, 3.58], [6.62, 0.07, 4.37], [2.81, 2.63, 5.25], [4.7, 0.94, 6.12], [4.69, 3.52, 6.92], [6.58, 1.83, 7.78], [4.65, 0.12, 8.65], [4.67, 2.71, 9.45], [6.51, 0.97, 10.31], [2.96, 4.78, 11.71], [4.58, 1.87, 11.88], [4.93, 4.1, 13.29], [4.83, 1.53, 14.26], [2.97, 3.27, 15.01], [6.72, 0.71, 15.83], [4.82, 2.43, 16.72], [2.92, 4.13, 17.52], [6.71, 1.6, 18.38], [4.8, 3.3, 19.26], [4.8, 0.75, 20.05], [2.89, 2.46, 20.92], [4.78, 4.18, 21.79], [4.77, 1.62, 22.59], [2.86, 3.36, 23.47], [0.94, 7.7, 2.69], [2.82, 5.99, 3.58], [4.72, 4.32, 4.38], [0.91, 6.87, 5.24], [2.8, 5.19, 6.12], [2.78, 7.75, 6.94], [4.69, 6.08, 7.78], [2.77, 4.39, 8.73], [2.74, 6.93, 9.56], [4.77, 5.28, 10.25], [0.87, 8.13, 11.18], [3.08, 5.76, 14.14], [2.93, 8.35, 13.14], [1.04, 7.48, 14.98], [4.84, 4.95, 15.86], [2.94, 6.67, 16.69], [1.03, 8.38, 17.53], [4.82, 5.85, 18.38], [2.9, 7.55, 19.25], [2.9, 5.0, 20.05], [0.99, 6.71, 20.92], [2.88, 8.42, 21.79], [2.88, 5.87, 22.59], [0.96, 7.6, 23.47], [6.64, 3.45, 2.69], [8.53, 1.74, 3.57], [10.42, 0.06, 4.39], [6.61, 2.63, 5.24], [8.49, 0.95, 6.11], [8.5, 3.51, 6.91], [10.39, 1.83, 7.79], [8.47, 0.14, 8.62], [8.48, 2.71, 9.48], [10.3, 0.98, 10.29], [6.53, 3.53, 11.24], [8.26, 1.78, 11.92], [8.53, 4.15, 13.14], [8.65, 1.5, 14.29], [6.75, 3.25, 15.0], [10.57, 0.71, 15.81], [8.64, 2.43, 16.73], [6.73, 4.13, 17.55], [10.52, 1.6, 18.39], [8.61, 3.3, 19.26], [8.6, 0.75, 20.05], [6.69, 2.46, 20.93], [8.58, 4.18, 21.8], [8.58, 1.62, 22.59], [6.66, 3.36, 23.47], [4.74, 7.7, 2.68], [6.62, 5.99, 3.58], [8.52, 4.32, 4.37], [4.71, 6.87, 5.24], [6.61, 5.2, 6.11], [6.59, 7.77, 6.9], [8.5, 6.07, 7.78], [6.59, 4.38, 8.63], [6.57, 6.95, 9.42], [8.45, 5.24, 10.36], [4.68, 7.77, 11.3], [6.55, 6.07, 11.92], [6.72, 8.45, 13.18], [6.75, 5.76, 14.29], [4.85, 7.52, 14.93], [8.63, 4.95, 15.84], [6.71, 6.68, 16.72], [4.81, 8.38, 17.52], [8.62, 5.85, 18.38], [6.7, 7.56, 19.25], [6.7, 5.0, 20.06], [4.79, 6.71, 20.93], [6.68, 8.43, 21.79], [6.68, 5.87, 22.59], [4.76, 7.61, 23.48], [1.11, 3.02, 12.48]]}, "notes_on_the_results": {"doubts": ["For Ar as an interstitial, or on a site beside an interstitial Rh atom, at the boundary: its highest hop along [1-20] moves 3 atoms at once, by 6.6 Å in all, in a cell only 8.5 Å wide, so its barrier may depend on that width."]}, "run_times": ["search for forms and paths on the learned potential PET-MAD, 22 runs (107 to 151 atoms): 2 to 1,211 s each on 8 vCPUs (AMD EPYC, Intel Xeon).", "search for forms and paths on the learned potential PET-MAD, 2 runs (149 to 151 atoms): 2,240 to 2,688 s each on 16 vCPUs (AMD EPYC).", "force constants on the learned potential PET-MAD, from which DFT's optimiser starts, 14 runs (149 to 151 atoms): 39 to 245 s each on 8 vCPUs (AMD EPYC, Intel Xeon).", "r²SCAN relaxations of forms, paths and saddles in the DFT code, 19 runs (149 to 151 atoms): 11 to 173 s each on one H100.", "r²SCAN single point, with a search for lower electronic states, in the DFT code, 20 runs (107 to 151 atoms): 33 to 78 s each on one H100.", "PBEsol stresses of the perfect crystal, for its lattice, in the DFT code (1 atoms): 6 s on 16 vCPUs (AMD EPYC).", "PBEsol single point, with a search for lower electronic states, in the DFT code, 8 runs (149 to 151 atoms): 26 to 35 s each on one H100.", "RPBE stresses of the perfect crystal, for its lattice, in the DFT code (1 atoms): 5 s on 16 vCPUs (AMD EPYC).", "RPBE single point, with a search for lower electronic states, in the DFT code, 8 runs (149 to 151 atoms): 27 to 33 s each on one H100.", "r²SCAN single point, with a search for lower electronic states, in the DFT code, 2 runs (108 to 150 atoms): 39 to 61 s each on one H200.", "PBEsol single point, with a search for lower electronic states, in the DFT code (150 atoms): 33 s on one H200.", "RPBE single point, with a search for lower electronic states, in the DFT code (150 atoms): 27 s on one H200.", "r²SCAN relaxations of forms, paths and saddles in the DFT code, 4 runs (107 to 108 atoms): 312 to 669 s each on 8 vCPUs (AMD EPYC 9755).", "PBEsol single point, with a search for lower electronic states, in the DFT code, 4 runs (107 to 108 atoms): 139 to 420 s each on 8 vCPUs (AMD EPYC, AMD EPYC 9755).", "RPBE single point, with a search for lower electronic states, in the DFT code, 4 runs (107 to 108 atoms): 259 to 542 s each on 8 vCPUs (AMD EPYC, AMD EPYC 9755)."]}